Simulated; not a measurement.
{"series": "Pairs of a vacancy of O with a defect on a site of O in zircon-type HfSiO4, at the charge +1", "what_changes": "the partner", "about": "These values are gathered from the members' own records, and the series may have further members that aren't given here. A pair of members is compared in the methods that have both. The methods disagree on it if two put it in opposite orders, each by more than any stated margin, and it's otherwise too close to tell if one is within that margin. Signs are counted likewise. A percentage is null where the mean size is within the margin. Agreement between methods doesn't show that they're right.", "quantities": [{"quantity": "the relaxation volume with the Fermi level tied to the conduction band's edge, in Å³", "methods_and_checks": ["Plane-wave PAW DFT, from supercells' stresses, with each method on its own lattice. Against measurements, and as a share of their mean size, HSE06 missed the volumes of 12 dopants in Si, Ge, GaAs and diamond by 20% on average, the pressure shifts of 16 levels in Si, Ge, GaAs and InP by 19%, and the traceless dipoles of 6 defects in Si and diamond by 26%, with every clear sign right. Most of those levels' shifts are largely the band's own. No other host was checked, and so no oxide or nitride."], "members": [{"member": "F on a site of O", "HSE06": 1.2, "DD-r²SCAN": 1.1, "r²SCAN": 1.2}, {"member": "N on a site of O", "HSE06": 6.6, "DD-r²SCAN": 6.3, "r²SCAN": 6.3}, {"member": "a vacancy of O", "HSE06": 1.0, "DD-r²SCAN": 0.9, "r²SCAN": 0.9}], "agreement": {"margin": 0.7, "all methods": {"on_each_member's_sign": {"agree": 3, "disagree": 0}, "on_each_pair's_order": {"agree": 2, "disagree": 0, "too_close_to_tell": 1}}, "DD-r²SCAN against HSE06": {"on_each_member's_sign": {"agree": 3, "disagree": 0}, "on_each_pair's_order": {"agree": 2, "disagree": 0, "too_close_to_tell": 1}, "mean_difference": -0.167, "mean_absolute_difference_as_percent_of_the_mean_size": 5.7, "mean_absolute_difference_in_changes_between_members_as_percent_of_their_mean_size": 3.6}, "r²SCAN against HSE06": {"on_each_member's_sign": {"agree": 3, "disagree": 0}, "on_each_pair's_order": {"agree": 2, "disagree": 0, "too_close_to_tell": 1}, "mean_difference": -0.133, "mean_absolute_difference_as_percent_of_the_mean_size": 4.5, "mean_absolute_difference_in_changes_between_members_as_percent_of_their_mean_size": 5.4}}}]}